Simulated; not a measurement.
{"series": "Adsorption of the methylchlorosilanes on Si(111), with one H on each top Si atom, beyond DFT", "what_changes": "the number of Cl", "about": "These values are gathered from the members' own records, and the series may have further members that aren't given here. A pair of members is compared in the methods that have both. The methods disagree on it if two put it in opposite orders, each by more than any stated margin, and it's otherwise too close to tell if one is within that margin. Signs are counted likewise. A percentage is null where the mean size is within the margin. Agreement between methods doesn't show that they're right.", "quantities": [{"quantity": "adsorption energy, in eV", "methods_and_checks": ["Plane-wave PAW DFT, with one adsorbate in a periodic slab's cell. A learned potential proposed the poses, r²SCAN+rVV10 relaxed the best, and the other functionals took its lowest structure, which they relaxed again on metals and left as it was elsewhere, so another form may be lower in them. Each value is for the lowest structure found in which the adsorbate stays whole, counted from the clean slab and the free adsorbate, and is negative for binding. A member that reacted in every start, or in effect in its lowest structure, is missing. Reactions weren't searched for and no barrier was calculated, so a member with no remark on a lower product may be only metastable too. Members can also differ in their cell, as each one's coverage shows, and unlike surfaces in their slab's thickness and in how fully they're ended. The methods beyond DFT are single points on r²SCAN+rVV10's structures. The RPA takes the whole slab and PBEsol's orbitals, and rSE adds renormalised single excitations. A CCSD(T)-corrected value is RPA+rSE's on the slab, or failing that r²SCAN+rVV10's, plus CCSD(T)'s difference from it on a capped cluster."], "members": [{"member": "SiMe3Cl", "note": "0.9 per nm²; no bond to the surface; in r²SCAN+rVV10 its class is unchecked against measurements; in CCSD(T) its class is unchecked against measurements", "CCSD(T)-corrected": -0.27, "RPA+rSE": -0.27, "RPA": -0.22, "r²SCAN+rVV10": -0.27, "rev-vdW-DF2": -0.29, "RPBE-D3": -0.3, "HSE06-D3": -0.4, "ωB97M-V": -0.35}, {"member": "SiCl4", "note": "0.9 per nm²; no bond to the surface; in r²SCAN+rVV10 its class is unchecked against measurements; in CCSD(T) its class is unchecked against measurements", "CCSD(T)-corrected": -0.28, "RPA+rSE": -0.27, "RPA": -0.23, "r²SCAN+rVV10": -0.26, "rev-vdW-DF2": -0.28, "RPBE-D3": -0.29, "HSE06-D3": -0.41, "ωB97M-V": -0.34}], "agreement": {"margin": 0.05, "all methods": {"on_each_member's_sign": {"agree": 2, "disagree": 0}, "on_each_pair's_order": {"agree": 0, "disagree": 0, "too_close_to_tell": 1}}, "RPA+rSE against CCSD(T)-corrected": {"on_each_member's_sign": {"agree": 2, "disagree": 0}, "on_each_pair's_order": {"agree": 0, "disagree": 0, "too_close_to_tell": 1}, "mean_difference": 0.005, "mean_absolute_difference_as_percent_of_the_mean_size": 1.8, "mean_absolute_difference_in_changes_between_members_as_percent_of_their_mean_size": null}, "RPA against CCSD(T)-corrected": {"on_each_member's_sign": {"agree": 2, "disagree": 0}, "on_each_pair's_order": {"agree": 0, "disagree": 0, "too_close_to_tell": 1}, "mean_difference": 0.05, "mean_absolute_difference_as_percent_of_the_mean_size": 18.2, "mean_absolute_difference_in_changes_between_members_as_percent_of_their_mean_size": null}, "r²SCAN+rVV10 against CCSD(T)-corrected": {"on_each_member's_sign": {"agree": 2, "disagree": 0}, "on_each_pair's_order": {"agree": 0, "disagree": 0, "too_close_to_tell": 1}, "mean_difference": 0.01, "mean_absolute_difference_as_percent_of_the_mean_size": 3.6, "mean_absolute_difference_in_changes_between_members_as_percent_of_their_mean_size": null}, "rev-vdW-DF2 against CCSD(T)-corrected": {"on_each_member's_sign": {"agree": 2, "disagree": 0}, "on_each_pair's_order": {"agree": 0, "disagree": 0, "too_close_to_tell": 1}, "mean_difference": -0.01, "mean_absolute_difference_as_percent_of_the_mean_size": 3.6, "mean_absolute_difference_in_changes_between_members_as_percent_of_their_mean_size": null}, "RPBE-D3 against CCSD(T)-corrected": {"on_each_member's_sign": {"agree": 2, "disagree": 0}, "on_each_pair's_order": {"agree": 0, "disagree": 0, "too_close_to_tell": 1}, "mean_difference": -0.02, "mean_absolute_difference_as_percent_of_the_mean_size": 7.3, "mean_absolute_difference_in_changes_between_members_as_percent_of_their_mean_size": null}, "HSE06-D3 against CCSD(T)-corrected": {"on_each_member's_sign": {"agree": 2, "disagree": 0}, "on_each_pair's_order": {"agree": 0, "disagree": 0, "too_close_to_tell": 1}, "mean_difference": -0.13, "mean_absolute_difference_as_percent_of_the_mean_size": 47.3, "mean_absolute_difference_in_changes_between_members_as_percent_of_their_mean_size": null}, "ωB97M-V against CCSD(T)-corrected": {"on_each_member's_sign": {"agree": 2, "disagree": 0}, "on_each_pair's_order": {"agree": 0, "disagree": 0, "too_close_to_tell": 1}, "mean_difference": -0.07, "mean_absolute_difference_as_percent_of_the_mean_size": 25.5, "mean_absolute_difference_in_changes_between_members_as_percent_of_their_mean_size": null}}}]}